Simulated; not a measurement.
{"material": "R-3 CaPdF₆(01-12) on P4₂/mnm Bi₂MgO₆(101)", "family": "junctions of semiconductors and insulators", "design": {"substrate": "Bi2MgO6", "film": "CaPdF6", "fit": 1}, "method": "One abrupt interface between two stoichiometric slabs in vacuum, at 0 K, with the film strained to the substrate. Indices are on the axes of each space group's standard setting. Each crystal was relaxed beforehand in r²SCAN+rVV10 in VASP. The learned potential PET-MAD ranked its faces and endings, and with D3 chose the arrangement, and but for magnetic metals and some other magnets set the film's thinning and inner displacements and each slab's far face, which DFT holds as they are. r²SCAN+rVV10 in our DFT code (PAW, 480 eV, dipole correction) relaxed up to 6 Å on each side of the interface, and the same atoms of each slab alone, for up to three pairs of endings. The values are those of the pair with the highest work of separation less the cost of its two cuts, which is the potential's less what the bare slabs gain in DFT. Band edges are those of the unstrained bulk crystals in HSE06, plus any spin–orbit shift from r²SCAN in VASP, lined up by the atoms' potentials in each slab's middle, and followed to the interface along any field there.", "check_against_measurements": {"summary": "The valence offsets were compared with published measurements on 103 pairs, whatever face was measured, and the conduction offsets on 40, many of them derived from measured gaps. They were 0.91 and 0.93 eV off (root mean square). Half of the valence offsets were within 0.38 eV, but 19 missed by over 1 eV, and the worst by 3.9 eV. Sorted afterwards, those with a face that is said to be made neutral by a partly filled plane, or with a warning of a field, did no better than predicting no change, and those with a gap of over 6 eV were about 1.2 eV off. The work and the dipole are unchecked. About a fifth of the library was added after this comparison: most of its magnets, ordered alloys and semimetals, every crystal of over 24 atoms, and those with Pr, Nd or a noble gas.", "properties": {"valence offset": {"bar": "missed, with a mean error in a change of 0.92 eV, against a bar of 0.35 and 1.76 for predicting no change", "least_change_taken_as_resolved": "0.95 eV"}, "conduction offset": {"bar": "missed, with a mean error in a change of 0.70 eV, against a bar of 0.35 and 1.42 for predicting no change", "least_change_taken_as_resolved": "0.95 eV"}}}, "known_limit": "Our DFT code often warns that a k-mesh, which is shifted off Γ, lacks the crystal's symmetry. For 107 bulk crystals with that warning, the HSE06 gaps were within 0.1 eV of VASP's. Its effect on the slabs is untested.", "warnings": ["Spin–orbit coupling may close or invert Bi₂MgO₆'s gap, which these edges don't allow for, so they may be out by a few tenths of an eV.", "Nothing tests how far the two crystals would react in time, or whether this interface could be grown. Other faces, endings or oxygen contents can give very different values."], "caution": "Some of these results are doubtful; see the notes after them.", "substrate": {"formula": "Bi2MgO6", "space_group": "P4_2/mnm", "lattice_lengths_A": [4.826, 4.826, 9.764], "face": "(101)", "cells_in_the_ending": 1, "outer_planes_before_relaxing": "MgO₂, Bi₂O₄ at 1.5 Å, Bi₂O₄ at 3.0 Å (the cut goes through a plane of Mg₂O₄, and leaves it partly filled, with MgO₂)", "on_the_relaxed_bare_face": "each element's outermost atom lies at a depth of 0.0 Å for O, 0.5 Å for Mg and 1.6 Å for Bi", "hse06_gap_eV": 1.07, "r2scan_rvv10_gap_without_spin_orbit_coupling_eV": 0.1, "spin_orbit_coupling_included": true, "bare_ionisation_energy_eV": 8.41, "bare_electron_affinity_eV": 7.34}, "film": {"formula": "CaPdF6", "space_group": "R-3", "lattice_lengths_A": [5.058, 5.058, 14.7], "face": "(01-12)", "cells_in_the_ending": 1, "outer_planes_before_relaxing": "F, F₂ at 1.0 Å, CaPd at 1.7 Å, F₂ at 2.3 Å", "on_the_relaxed_bare_face": "each element's outermost atom lies at a depth of 0.0 Å for F, 1.4 Å for Pd and 1.4 Å for Ca", "note": "The lattice lengths are the unstrained crystal's, and the bare levels the strained film's.", "hse06_gap_eV": 4.43, "r2scan_rvv10_gap_without_spin_orbit_coupling_eV": 2.65, "spin_orbit_coupling_included": true, "bare_ionisation_energy_eV": 10.36, "bare_electron_affinity_eV": 5.92}, "fit": "2 cells of CaPdF₆(01-12) on 1 of Bi₂MgO₆(101), with [2-1-10] along [010], in 52.6 Å² and 188 atoms; the film is strained by −4.5% and −4.6% in the plane and +1.8% along its normal", "values": {"valence_offset_eV": -2.05, "conduction_offset_eV": 1.32, "work_of_separation_J_per_m2": 0.85, "shortest_distance_across_A": 2.02, "interface_dipole_eV": -0.1, "alignment": "straddling (type I), with the lower conduction edge in Bi₂MgO₆ and the higher valence edge in Bi₂MgO₆"}, "standard_errors": {}, "definitions": {"valence_offset_eV": "The film's valence edge less the substrate's.", "conduction_offset_eV": "The film's conduction edge less the substrate's.", "work_of_separation_J_per_m2": "The energy to part the interface into two relaxed slabs, with the film still strained.", "shortest_distance_across_A": "The shortest distance between an atom of the substrate and one of the film.", "interface_dipole_eV": "How far joining raises the film's levels against the substrate's, from where a common vacuum level puts them."}, "search": ["the learned potential PET-MAD, with D3's dispersion, relaxed 48 placings of 2 pairs of endings, and has a work of separation of 0.91 J/m² for this one", "Bi₂MgO₆ ends, before relaxing and in one cell of its face, in MgO₂, Bi₂O₄ at 1.5 Å, Bi₂O₄ at 3.0 Å (the cut goes through a plane of Mg₂O₄, and leaves it partly filled, with MgO₂)", "CaPdF₆ ends, before relaxing and in one cell of its face, in F, F₂ at 1.0 Å, CaPd at 1.7 Å, F₂ at 2.3 Å"], "other_endings": ["in the same DFT with Bi₂MgO₆ ending in Bi₂O₄, Mg₂O₄ at 1.5 Å, Bi₂O₄ at 3.0 Å, which ranks 0.09 J/m² behind: valence offset −0.67 eV, conduction offset +2.70 eV, dipole +1.64 eV and work of separation 0.90 J/m², with a bare ionisation energy of 8.05 eV for Bi₂MgO₆ and F–Bi nearest across (its joined cell's furthest atom, of F, moved 1.09 Å; less sure, for a rearranged bare slab)"], "bonding": "shortest distance across 2.02 Å (F–Mg, the film's atom first); contacts within 1.17 times their covalent radii and 0.7 Å of both atoms' shortest: F–Mg 3.8 per nm² at 2.02–2.09 Å, Ca–O 3.8 per nm² at 2.34–2.43 Å", "structure": {"cell_A": [[4.826, 0.0, 0.0], [0.0, 10.891, 0.0], [0.0, 0.0, 60.48]], "symbols": "O Mg O O O Bi Bi O O O O Bi Bi O O O O Mg Mg O O O O Bi Bi O O O O Bi Bi O O O O Mg Mg O O O O Bi Bi O O O O Bi Bi O O O O Mg Mg O O O O Bi Bi O O O O Bi Bi O O O O Mg Mg O O O O Bi Bi O O O O Bi Bi O O O O Mg Mg O O O O Bi Bi O O O O Bi Bi O O O Mg O F F F Ca Pd F F F F F F Ca Pd F F F F F F Ca Pd F F F F F F Ca Pd F F F F F F Ca Pd F F F F F F Ca Pd F F F F F F Ca Pd F F F F F F Ca Pd F F F F F F Ca Pd F F F F F F Ca Pd F F F", "substrate_atoms": 108, "positions_from_the_learned_potential_A": [[4.19, 9.28, 7.54], [0.1, 0.23, 8.03], [1.12, 1.88, 7.68], [3.43, 0.87, 9.11], [3.94, 6.31, 8.87], [4.74, 8.21, 9.12], [2.21, 2.67, 9.17], [1.53, 4.6, 9.18], [1.13, 9.97, 9.27], [3.43, 8.84, 10.57], [3.93, 3.34, 10.25], [4.83, 5.26, 10.47], [2.45, 10.69, 10.66], [1.42, 1.64, 10.78], [1.03, 7.15, 10.58], [3.9, 0.51, 11.94], [3.35, 5.9, 11.85], [4.81, 2.37, 12.02], [2.42, 7.76, 12.01], [0.91, 4.22, 12.07], [1.5, 9.62, 12.17], [3.37, 2.98, 13.32], [3.87, 8.43, 13.32], [0.0, 10.31, 13.45], [2.41, 4.87, 13.45], [1.49, 6.75, 13.55], [0.93, 1.31, 13.55], [3.34, 0.06, 14.79], [3.9, 5.51, 14.79], [0.0, 7.39, 14.9], [2.41, 1.95, 14.9], [1.46, 3.83, 15.03], [0.95, 9.28, 15.03], [3.9, 2.62, 16.22], [3.34, 8.07, 16.22], [0.0, 4.48, 16.34], [2.41, 9.92, 16.34], [0.93, 6.33, 16.45], [1.49, 0.88, 16.45], [3.37, 5.12, 17.64], [3.87, 10.57, 17.64], [0.0, 1.56, 17.78], [2.41, 7.0, 17.78], [1.49, 8.89, 17.88], [0.93, 3.44, 17.88], [3.34, 2.2, 19.12], [3.9, 7.65, 19.12], [0.0, 9.53, 19.22], [2.41, 4.09, 19.22], [1.46, 5.97, 19.36], [0.95, 0.52, 19.36], [3.9, 4.76, 20.55], [3.34, 10.21, 20.55], [0.0, 6.61, 20.66], [2.41, 1.17, 20.66], [0.93, 8.47, 20.78], [1.49, 3.02, 20.78], [3.37, 7.26, 21.97], [3.87, 1.81, 21.97], [0.0, 3.7, 22.1], [2.41, 9.14, 22.1], [1.49, 0.14, 22.21], [0.93, 5.58, 22.21], [3.34, 4.34, 23.45], [3.9, 9.78, 23.45], [0.0, 0.78, 23.55], [2.41, 6.22, 23.55], [1.46, 8.11, 23.68], [0.95, 2.66, 23.68], [3.9, 6.9, 24.87], [3.34, 1.45, 24.87], [0.0, 8.75, 24.99], [2.41, 3.31, 24.99], [0.93, 10.61, 25.11], [1.49, 5.16, 25.11], [3.37, 9.4, 26.3], [3.87, 3.95, 26.3], [0.0, 5.84, 26.43], [2.41, 0.39, 26.43], [1.49, 2.28, 26.53], [0.93, 7.72, 26.53], [3.34, 6.48, 27.77], [3.9, 1.03, 27.77], [0.0, 2.92, 27.87], [2.41, 8.36, 27.87], [1.47, 10.25, 28.01], [0.93, 4.8, 28.02], [3.95, 9.01, 29.13], [3.28, 3.58, 29.19], [0.0, 10.89, 29.32], [2.4, 5.44, 29.34], [0.93, 1.88, 29.44], [1.51, 7.29, 29.42], [3.4, 0.65, 30.63], [3.87, 6.07, 30.59], [0.01, 7.93, 30.7], [2.39, 2.57, 30.81], [1.49, 4.47, 31.04], [0.9, 9.84, 30.85], [3.33, 8.64, 31.9], [3.97, 3.14, 32.04], [4.66, 5.05, 32.27], [2.37, 10.53, 32.12], [1.47, 1.49, 32.32], [0.9, 6.94, 32.35], [3.29, 5.73, 33.6], [2.53, 7.61, 33.42], [1.94, 9.62, 33.83], [1.85, 5.11, 52.94], [4.24, 10.86, 52.05], [0.47, 2.9, 52.1], [3.46, 1.84, 51.22], [0.99, 4.6, 51.35], [1.5, 0.84, 50.61], [2.56, 3.77, 50.66], [0.14, 4.09, 49.67], [3.99, 1.49, 49.1], [1.56, 1.97, 48.16], [2.59, 10.35, 48.11], [0.7, 3.88, 47.44], [3.12, 1.16, 47.44], [3.68, 2.84, 46.77], [4.68, 0.34, 46.72], [2.3, 0.83, 45.74], [1.52, 3.63, 45.31], [3.97, 4.11, 44.33], [0.14, 1.61, 44.28], [3.12, 0.57, 43.61], [0.7, 3.3, 43.61], [1.27, 10.43, 42.94], [2.27, 2.49, 42.89], [4.71, 2.97, 41.91], [3.93, 0.32, 41.48], [1.55, 0.81, 40.5], [2.55, 3.75, 40.45], [0.68, 2.73, 39.82], [3.11, 0.0, 39.78], [3.62, 1.74, 39.13], [4.7, 4.63, 39.08], [2.28, 10.64, 38.07], [0.9, 3.4, 36.61], [3.41, 3.26, 35.27], [4.41, 1.14, 36.62], [3.0, 10.38, 35.81], [0.2, 2.26, 35.24], [0.9, 3.76, 34.04], [1.8, 1.26, 35.24], [4.21, 0.9, 34.09], [1.85, 10.56, 52.94], [4.24, 5.41, 52.05], [0.47, 8.35, 52.1], [3.46, 7.29, 51.22], [0.99, 10.04, 51.35], [1.5, 6.29, 50.61], [2.56, 9.22, 50.66], [0.14, 9.54, 49.67], [3.99, 6.94, 49.1], [1.56, 7.42, 48.16], [2.59, 4.9, 48.11], [0.7, 9.32, 47.44], [3.12, 6.6, 47.44], [3.68, 8.29, 46.77], [4.68, 5.79, 46.72], [2.3, 6.28, 45.74], [1.52, 9.07, 45.31], [3.97, 9.56, 44.33], [0.14, 7.06, 44.28], [3.12, 6.02, 43.61], [0.7, 8.74, 43.61], [1.27, 4.98, 42.94], [2.27, 7.93, 42.89], [4.71, 8.42, 41.91], [3.93, 5.77, 41.48], [1.55, 6.25, 40.5], [2.55, 9.2, 40.45], [0.66, 8.18, 39.86], [3.12, 5.43, 39.79], [3.63, 7.15, 39.16], [4.69, 10.1, 39.04], [2.34, 5.0, 38.09], [1.13, 7.43, 37.77], [3.45, 8.43, 37.03], [4.49, 5.95, 36.17], [2.34, 5.03, 35.79], [0.18, 7.81, 36.17], [0.7, 9.64, 36.21], [1.76, 7.17, 35.21], [4.08, 8.33, 34.56]], "relaxed_positions_A": [[4.19, 9.28, 7.54], [0.1, 0.23, 8.03], [1.12, 1.88, 7.68], [3.43, 0.87, 9.11], [3.94, 6.31, 8.87], [4.74, 8.21, 9.12], [2.21, 2.67, 9.17], [1.53, 4.6, 9.18], [1.13, 9.97, 9.27], [3.43, 8.84, 10.57], [3.93, 3.34, 10.25], [4.83, 5.26, 10.47], [2.45, 10.69, 10.66], [1.42, 1.64, 10.78], [1.03, 7.15, 10.58], [3.9, 0.51, 11.94], [3.35, 5.9, 11.85], [4.81, 2.37, 12.02], [2.42, 7.76, 12.01], [0.91, 4.22, 12.07], [1.5, 9.62, 12.17], [3.37, 2.98, 13.32], [3.87, 8.43, 13.32], [0.0, 10.31, 13.45], [2.41, 4.87, 13.45], [1.49, 6.75, 13.55], [0.93, 1.31, 13.55], [3.34, 0.06, 14.79], [3.9, 5.51, 14.79], [0.0, 7.39, 14.9], [2.41, 1.95, 14.9], [1.46, 3.83, 15.03], [0.95, 9.28, 15.03], [3.9, 2.62, 16.22], [3.34, 8.07, 16.22], [0.0, 4.48, 16.34], [2.41, 9.92, 16.34], [0.93, 6.33, 16.45], [1.49, 0.88, 16.45], [3.37, 5.12, 17.64], [3.87, 10.57, 17.64], [0.0, 1.56, 17.78], [2.41, 7.0, 17.78], [1.49, 8.89, 17.88], [0.93, 3.44, 17.88], [3.34, 2.2, 19.12], [3.9, 7.65, 19.12], [0.0, 9.53, 19.22], [2.41, 4.09, 19.22], [1.46, 5.97, 19.36], [0.95, 0.52, 19.36], [3.9, 4.76, 20.55], [3.34, 10.21, 20.55], [0.0, 6.61, 20.66], [2.41, 1.17, 20.66], [0.93, 8.47, 20.78], [1.49, 3.02, 20.78], [3.37, 7.26, 21.97], [3.87, 1.81, 21.97], [0.0, 3.7, 22.1], [2.41, 9.14, 22.1], [1.49, 0.14, 22.21], [0.93, 5.58, 22.21], [3.34, 4.34, 23.45], [3.9, 9.78, 23.45], [0.0, 0.78, 23.55], [2.41, 6.22, 23.55], [1.46, 8.11, 23.68], [0.95, 2.66, 23.68], [3.9, 6.9, 24.87], [3.34, 1.45, 24.87], [0.0, 8.75, 24.99], [2.41, 3.31, 24.99], [0.93, 10.61, 25.11], [1.49, 5.16, 25.11], [3.37, 9.4, 26.3], [3.87, 3.95, 26.3], [0.0, 5.84, 26.43], [2.41, 0.39, 26.43], [1.49, 2.28, 26.53], [0.93, 7.72, 26.53], [3.34, 6.48, 27.77], [3.9, 1.03, 27.77], [0.0, 2.92, 27.87], [2.41, 8.36, 27.87], [1.48, 10.25, 28.02], [0.93, 4.8, 28.03], [3.94, 9.01, 29.12], [3.3, 3.57, 29.21], [0.0, 10.89, 29.3], [2.4, 5.42, 29.32], [0.93, 1.88, 29.45], [1.51, 7.28, 29.42], [3.42, 0.65, 30.65], [3.86, 6.08, 30.59], [0.02, 7.93, 30.69], [2.4, 2.56, 30.82], [1.49, 4.46, 31.05], [0.91, 9.83, 30.83], [3.36, 8.64, 31.91], [3.95, 3.14, 32.09], [4.64, 5.05, 32.23], [2.37, 10.51, 32.11], [1.5, 1.48, 32.35], [0.9, 6.93, 32.35], [3.32, 5.72, 33.61], [2.54, 7.59, 33.39], [1.96, 9.61, 33.83], [1.87, 5.15, 52.9], [4.27, 10.89, 52.01], [0.49, 2.94, 52.05], [3.48, 1.88, 51.18], [1.01, 4.64, 51.31], [1.52, 0.88, 50.57], [2.59, 3.81, 50.62], [0.16, 4.13, 49.63], [4.02, 1.53, 49.06], [1.58, 2.01, 48.12], [2.61, 10.38, 48.07], [0.73, 3.92, 47.4], [3.14, 1.2, 47.4], [3.71, 2.88, 46.73], [4.7, 0.38, 46.68], [2.32, 0.87, 45.7], [1.54, 3.67, 45.27], [3.99, 4.15, 44.29], [0.16, 1.65, 44.24], [3.14, 0.61, 43.57], [0.73, 3.34, 43.57], [1.29, 10.47, 42.9], [2.29, 2.52, 42.85], [4.74, 3.01, 41.87], [3.96, 0.36, 41.44], [1.58, 0.85, 40.46], [2.57, 3.79, 40.41], [0.75, 2.76, 39.67], [3.13, 0.04, 39.74], [3.63, 1.78, 39.12], [4.71, 4.68, 39.05], [2.3, 10.65, 38.05], [1.0, 3.33, 36.76], [3.48, 3.21, 35.51], [4.48, 1.04, 36.7], [3.05, 10.36, 35.76], [0.25, 2.23, 35.36], [0.92, 3.7, 34.19], [1.86, 1.25, 35.27], [4.26, 0.94, 34.17], [1.87, 10.6, 52.9], [4.27, 5.45, 52.01], [0.49, 8.39, 52.05], [3.48, 7.33, 51.18], [1.01, 10.08, 51.31], [1.52, 6.33, 50.57], [2.59, 9.25, 50.62], [0.16, 9.58, 49.63], [4.02, 6.98, 49.06], [1.58, 7.45, 48.12], [2.61, 4.94, 48.07], [0.73, 9.36, 47.4], [3.14, 6.64, 47.4], [3.71, 8.33, 46.73], [4.7, 5.83, 46.68], [2.32, 6.32, 45.7], [1.54, 9.11, 45.27], [3.99, 9.6, 44.29], [0.16, 7.1, 44.24], [3.14, 6.06, 43.57], [0.73, 8.78, 43.57], [1.29, 5.02, 42.9], [2.29, 7.97, 42.85], [4.74, 8.46, 41.87], [3.96, 5.81, 41.44], [1.58, 6.29, 40.46], [2.57, 9.24, 40.41], [0.69, 8.22, 39.8], [3.13, 5.47, 39.75], [3.65, 7.18, 39.14], [4.71, 10.15, 39.02], [2.35, 5.03, 38.07], [1.17, 7.43, 37.75], [3.49, 8.45, 37.03], [4.48, 5.95, 36.18], [2.34, 5.0, 35.72], [0.2, 7.8, 36.16], [0.77, 9.61, 36.2], [1.76, 7.15, 35.2], [4.1, 8.32, 34.57]], "largest_force_eV_per_A": 0.038}, "notes_on_the_results": {"warnings": ["Bi₂MgO₆'s bare levels, and so the dipole, are those of its partly filled plane, and may be far from a real surface's. So may the line-up, where the crystals hardly bond.", "Alone, the slab of CaPdF₆ carries a field, by which its bare levels were moved 0.15 eV.", "In the slab of CaPdF₆, the elements' potentials have shifted from the bulk's by amounts that differ by 0.36 eV, and their mean places its edges.", "The joined cell has rearranged, moving an atom of F in CaPdF₆ by 1.3 Å, and another search could end elsewhere.", "Alone, the slab of CaPdF₆ has rearranged, moving an atom of F by 1.5 Å, much as in the joined cell. Its bare levels are that slab's, and the work is measured against it."]}, "run_times": ["structure search with the learned potential PET-MAD and D3 (188 atoms): 935 s on 16 vCPUs (AMD EPYC).", "r²SCAN+rVV10 potentials and edges of a bulk crystal in our DFT code, 2 runs (8 to 18 atoms): 6 to 11 s each on 16 vCPUs (AMD EPYC, Intel Xeon).", "HSE06 band edges of a bulk crystal in our DFT code, 2 runs (8 to 18 atoms): 12 to 24 s each on 16 vCPUs (AMD EPYC).", "r²SCAN+rVV10 relaxation of a slab in our DFT code, 5 runs (80 to 188 atoms): 85 to 3,050 s each on 16 vCPUs (AMD EPYC, Intel Xeon).", "r²SCAN+rVV10 single point of a slab in our DFT code, 5 runs (80 to 188 atoms): 41 to 501 s each on 16 vCPUs (AMD EPYC, Intel Xeon)."]}